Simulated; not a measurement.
{"reaction": "BCl3 + SiCl3 → BCl2 + SiCl4", "what": "Abstraction in the gas: SiCl3 takes Cl from B.", "about": "One reaction of two uncharged molecules in the gas. The first is a precursor for atomic layer or chemical vapour deposition, a fragment of one or the product of its earlier exchanges, and the other a co-reactant, etchant, by-product or radical that it may meet. Such reactions run where doses overlap, and are only analogues of those on a surface. The reaction was listed by rule, so the same pair may react faster in another way, and its molecules may never have been made. Each is taken as a monomer, though some, such as BH3 and many of Al's, dimerise. Formulas show which atoms are joined, and no multiple bonds.", "method": {"program": "PySCF 2.15.1, in Gaussian basis sets with density fitting. Elements beyond Kr have scalar-relativistic core potentials, and lighter ones no relativity.", "search": "The learned potential OrbMol-v2 searched each molecule's shapes, conformers and spins. It sought the path from random guesses with the bonds half made, and by drawing the free molecules together, and followed each saddle down on both sides. Isomers of one complex are taken to interconvert freely.", "structures": "The lowest few forms of each molecule and the lowest path's saddles were relaxed in ωB97X-D3(BJ), in def2-TZVP with def2-SVP on C and H. So were that path's intermediates, and the reactants' complex and the deepest one where the potential binds them by over 34 kJ/mol, in one whole spin. That functional also gave the harmonic vibrations (by finite differences), the dipoles, the Mayer bond orders and the Hirshfeld charges, whose free atoms are spherical, spin-restricted Hartree–Fock ones.", "energies": "Single points on those structures in def2-TZVPD, with no counterpoise correction. ωB97M-V is the main method, and each molecule has the spin that is lowest in it. Open shells are unrestricted, and so is a singlet saddle, pair's complex or molecule with a partly filled d shell, where ωB97X-D3(BJ) finds that lower. Those states were tested for stability only in that functional, from which the others start. The d⁰ molecules of Cr, Ru and Os were tested too, unless a doubt says otherwise, but are taken as open shells only where all four functionals prefer that by 8 kJ/mol or more, since exact exchange favours it. Other singlet molecules are restricted and untested. r²SCAN has no exact exchange, and usually puts barriers too low. Spin–orbit coupling is left out, but for the levels of free O, OH and halogen atoms, which are from separate first-order PBE0 runs in our DFT code.", "CCSD(T)": "On restricted Hartree–Fock orbitals with a frozen core, in def2-TZVPP, plus MP2's change on going to def2-QZVPP. It isn't extrapolated to a complete basis. Transition metals' outer s and p shells, and the d shells of Ga to Br and In to I, are correlated in these valence bases with no counterpoise correction, which overbinds their saddles and complexes (by up to 26 kJ/mol, or 39%, in a few tests in MP2).", "thermal_terms": "Ideal gases at 1 bar, of rigid rotors with unscaled harmonic vibrations, each in one conformer. The entropy of modes under about 100 cm⁻¹ is damped by Grimme's formula. All the methods share these terms.", "rates": "Transition-state theory from the free reactants over each saddle, with Eckart's tunnelling. That is in series with their meeting, as hard spheres 5 Å across, and with the products' parting, by detailed balance with such a meeting (or for a single product, with its falling apart at kT/h). They're forward rates, in the limit of high pressure, with any complex in a steady state. An error of 10 kJ/mol changes one eightfold at 300 °C. The shared entropies' error can be tenfold too, and isn't in the spread."}, "known_errors": ["Against measurements on small molecules, ωB97M-V missed three of our five marks. Its reaction enthalpies are off by 7 kJ/mol on average (8%) in 27 cases with no transition metal, which passed, and by 20 (24%) in 14 with one, which missed. Its 16 rates of abstraction are off threefold on average, which passed. Its 12 other rates are off twentyfold, and their changes between like cases by 106%, which missed. The worst are its only two of transition metals: Ti(NMe2)4 with NH3 is ten million times too slow, for no known reason, and Fe(CO)4 with H2, which changes spin, 20,000 times too fast. Its 20 activation energies are off by 7 kJ/mol (42%), which missed. In that order CCSD(T), which lacks that Ti case, is off by 6%, 16%, elevenfold, eightfold and 21%. Four more cases have no calculated rate. Nearly all the rates are of silanes and germanes, and none is of Mo, W, Ru, Rh or Ir, nor of an exchange between centres, a silylation, an addition to an oxo or a transfer of O.", "In 47 random cases with a rate, most of them small, a separate search from other random starts gave one over ten times higher in 1 (2%), by 300,000 times, and over ten times lower in 2.", "DFT refines only the potential's lowest saddle for a stage, unless that fails. "], "molecules": {"BCl3": {"spin": "singlet", "reacting_bonds": ["B–Cl 1.74 Å, order 1.33"], "charges_e": ["B +0.16"], "dipole_D": 0.0, "symmetry_number": 6}, "SiCl3": {"spin": "doublet", "dipole_D": 0.59, "symmetry_number": 3}, "BCl2": {"spin": "doublet", "dipole_D": 0.28, "symmetry_number": 2}, "SiCl4": {"spin": "singlet", "reacting_bonds": ["Si–Cl 2.02 Å, order 1.25"], "charges_e": ["Si +0.34"], "dipole_D": 0.01, "symmetry_number": 12}}, "reaction_enthalpy_at_298_K_kJ_mol": {"ωB97M-V": 40.8, "PW6B95-D3(BJ)": 43.9, "PBE0-D3(BJ)": 44.0, "r²SCAN-D4": 38.6, "CCSD(T)": 35.1, "range": "8.9 kJ/mol, 22% of their mean size", "signs": "agree"}, "of_which_zero_point_kJ_mol": -2.3, "reaction_entropy_at_298_K_J_mol_K": -7.8, "ωB97M-V_reaction_free_energy_at_1_bar_kJ_mol": {"100 °C": 43.7, "200 °C": 44.5, "300 °C": 45.3, "400 °C": 46.1}, "paths": [{"whole_spin": "doublet", "tries": 240, "path": "The lowest found. A lower one may exist.", "stages": [{"saddle_between": "the reactants' complex and the products' complex, by descents in DFT", "imaginary_mode_cm-1": "145i", "enthalpy_over_the_free_reactants_at_298_K_kJ_mol": {"ωB97M-V": 61.1, "PW6B95-D3(BJ)": 55.4, "PBE0-D3(BJ)": 50.2, "r²SCAN-D4": 49.0, "CCSD(T)": 62.8, "range": "13.8 kJ/mol, 25% of their mean size", "signs": "agree"}, "of_which_zero_point_kJ_mol": 0.9, "entropy_at_298_K_J_mol_K": -167.6, "parting": ["B–Cl 2.35 Å, order 0.37"], "forming": ["Si–Cl 2.10 Å, order 0.99"], "other_bonds_between_the_two": ["B–Si 2.49 Å, order 0.37"], "charge_on_the_first_reactants_atoms_e": -0.01, "spin_on_them": 0.74, "structure_Å": "Cl 0.00 0.00 0.00; B -1.98 -0.75 -1.02; Cl -2.44 0.43 -2.19; Cl -3.02 -1.33 0.23; Cl 2.33 -1.94 -0.86; Si 0.31 -1.71 -1.18; Cl -0.46 -3.45 -0.48; Cl 0.19 -1.48 -3.18"}], "lowest_complexes_found": [{"what": "the reactants' complex", "enthalpy_over_the_free_reactants_at_298_K_kJ_mol": {"ωB97M-V": -17.5, "PW6B95-D3(BJ)": -23.1, "PBE0-D3(BJ)": -28.1, "r²SCAN-D4": -24.0, "range": "10.6 kJ/mol, 46% of their mean size", "signs": "agree"}, "entropy_at_298_K_J_mol_K": -167.0, "parting": ["B–Cl 1.78 Å, order 1.23"], "forming": ["Si–Cl 3.07 Å, order 0.09"], "other_bonds_between_the_two": ["B–Si 2.27 Å, order 0.47"], "charge_on_the_first_reactants_atoms_e": -0.13, "spin_on_them": 0.54}]}], "rates": {"°C": [100, 200, 300, 400], "log10_rate_constant_cm3_per_molecule_and_s": {"ωB97M-V": [-23.8, -21.9, -20.6, -19.7], "PW6B95-D3(BJ)": [-23.0, -21.2, -20.1, -19.2], "PBE0-D3(BJ)": [-22.3, -20.7, -19.6, -18.8], "r²SCAN-D4": [-22.1, -20.5, -19.5, -18.7], "CCSD(T)": [-24.0, -22.1, -20.7, -19.8], "range": [1.9, 1.6, 1.2, 1.1]}, "ωB97M-V_log10_chance_per_collision": [-14.3, -12.4, -11.1, -10.2], "ωB97M-V_limited_at_300_°C_by": "a saddle", "ωB97M-V_tunnelling_factor_at_the_highest_saddle": [1.0, 1.0, 1.0, 1.0]}, "run_times": ["search over shapes, conformers and spins, with the learned potential OrbMol-v2, 4 runs (3 to 5 atoms): 10 to 13 s each on 4 vCPUs (AMD EPYC, Intel Xeon).", "ωB97X-D3(BJ) relaxations and vibrations, and single points in four functionals, in PySCF, 3 runs (3 to 4 atoms): 56 to 217 s each on 4 vCPUs (AMD EPYC).", "ωB97X-D3(BJ) relaxations and vibrations, and single points in four functionals, in PySCF (5 atoms): 105 s on 8 vCPUs (AMD EPYC).", "search for a reaction's path, with the learned potential OrbMol-v2, 2 runs (8 atoms): 86 to 151 s each on 16 vCPUs (Intel Xeon).", "ωB97X-D3(BJ) saddle search and vibrations, and single points in four functionals, in PySCF (8 atoms): 2,544 s on 8 vCPUs (AMD EPYC).", "ωB97X-D3(BJ) relaxation of a complex, its vibrations, and single points in four functionals, in PySCF (8 atoms): 893 s on 8 vCPUs (Intel Xeon).", "CCSD(T) in a triple-zeta basis, and MP2 in that and a quadruple-zeta one, in PySCF (8 atoms): 4,418 s on 32 vCPUs (AMD EPYC).", "CCSD(T) in a triple-zeta basis, and MP2 in that and a quadruple-zeta one, in PySCF, 2 runs (3 to 4 atoms): 63 to 81 s each on 4 vCPUs (AMD EPYC).", "CCSD(T) in a triple-zeta basis, and MP2 in that and a quadruple-zeta one, in PySCF, 2 runs (4 to 5 atoms): 164 to 302 s each on 8 vCPUs (AMD EPYC)."]}